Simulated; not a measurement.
{"formula": "Cu4Ga3AlSe8", "space_group": "P1", "property": "elastic stiffness", "method": {"name": "r²SCAN, from the stresses under strains of about 1% with the atoms relaxed, at 0 K", "program": "dft", "known_error": "In our tests of r²SCAN on semiconductors and insulators without moments, the bulk modulus was typically 6% from the measured one (167 crystals), and the shear modulus 4%, mostly too high (57)."}, "notes": ["The constants are the independent ones, in Voigt's notation, with x along a and y in the plane of a and b.", "The first three moduli are a polycrystal's, as Hill's means of Reuss's and Voigt's bounds, and they give the sound speeds and the Debye temperature. The hydrostatic bulk modulus is a single crystal's, in the limit of zero pressure. The minimum conductivity is Cahill's estimate of what vibrations alone would carry in the same solid fully disordered, at high temperature, and isn't the crystal's.", "An elastically stable crystal can still have unstable vibrations.", "The remaining notes are on the crystal's structure and ground state.", "r²SCAN puts Cu's and Ag's filled d levels too high, so such a compound's gap is typically 0.6 to 1.1 eV too narrow, and can close."], "values": {"bulk_modulus_GPa": 70.3, "shear_modulus_GPa": 32.1, "young_modulus_GPa": 83.5, "poisson_ratio": 0.3, "elastically_stable": true, "elastic_constants_GPa": {"C11": 96.8, "C12": 57.1, "C13": 56.3, "C22": 113, "C23": 41.7, "C33": 113, "C44": 28.3, "C55": 44.0, "C66": 44.0, "C14": -0.5, "C15": 0.1, "C16": 0.0, "C24": 11.4, "C25": 0.0, "C26": 0.0, "C34": -11.6, "C35": 0.0, "C36": 0.0, "C45": 0.0, "C46": 0.0, "C56": 0.0}, "density_g_per_cm3": 5.35, "hydrostatic_bulk_modulus_GPa": 70.3, "bulk_modulus_bounds_GPa": [70.3, 70.3], "shear_modulus_bounds_GPa": [29.8, 34.4], "universal_anisotropy_index": 0.78, "bulk_over_shear_modulus": 2.19, "young_moduli_along_x_y_z_GPa": [55.2, 72.1, 73.0], "linear_compressibilities_along_x_y_z_per_TPa": [4.82, 4.64, 4.77], "longitudinal_sound_speed_km_per_s": 4.6, "transverse_sound_speed_km_per_s": 2.45, "mean_sound_speed_km_per_s": 2.74, "debye_temperature_K": 292, "minimum_lattice_thermal_conductivity_W_per_m_K": 0.68}, "structure": {"cell": {"a": 5.605, "b": 6.813, "c": 10.452, "alpha": 89.42, "beta": 74.45, "gamma": 65.71}, "sites": [["Cu", "1a", 0, 0, 0], ["Cu", "1a", 0.1232, 0.1251, 0.6245], ["Cu", "1a", 0.4986, 0.4992, 0.4999], ["Cu", "1a", 0.6257, 0.624, 0.1252], ["Ga", "1a", 0.3736, 0.3749, 0.8749], ["Ga", "1a", 0.7487, 0.7499, 0.7501], ["Ga", "1a", 0.8751, 0.8743, 0.3748], ["Al", "1a", 0.2499, 0.2493, 0.2497], ["Se", "1a", 0.0655, 0.812, 0.5624], ["Se", "1a", 0.1893, 0.9377, 0.1865], ["Se", "1a", 0.3076, 0.0626, 0.812], ["Se", "1a", 0.435, 0.1882, 0.4369], ["Se", "1a", 0.5621, 0.3117, 0.0637], ["Se", "1a", 0.688, 0.4356, 0.6857], ["Se", "1a", 0.8131, 0.5594, 0.3124], ["Se", "1a", 0.9346, 0.6895, 0.9395]], "relaxed_in": "r²SCAN", "starting_structure": "a guess, made by putting other elements into another crystal's structure, and relaxing or resizing it with learned potentials"}, "ground_state": {"method": "r²SCAN", "program": "dft", "energy_above_hull_meV_per_atom": 1, "magnetic_order": "none"}, "run_times": {"this_property": ["r²SCAN relaxation in a fixed cell for the elastic constants, 12 runs (16 atoms, 168 k-points): from 1.7 min to 2.6 min (both of those: 4 steps) on 16 vCPUs (AMD EPYC), summing to 26 min."]}}